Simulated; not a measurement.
{"material": "Pnma GaO₂H(100) on Fm-3m MgS(100)", "family": "junctions of semiconductors and insulators", "design": {"substrate": "MgS", "film": "GaO2H", "fit": 1}, "method": "One abrupt interface between two stoichiometric slabs in vacuum, at 0 K, with the film strained to the substrate. Indices are on the axes of each space group's standard setting. Each crystal was relaxed beforehand in r²SCAN+rVV10 in VASP. The learned potential PET-MAD ranked its faces and endings, and with D3 chose the arrangement, and but for magnetic metals and some other magnets set the film's thinning and inner displacements and each slab's far face, which DFT holds as they are. r²SCAN+rVV10 in our DFT code (PAW, 480 eV, dipole correction) relaxed up to 6 Å on each side of the interface, and the same atoms of each slab alone, for up to three pairs of endings. The values are those of the pair with the highest work of separation less the cost of its two cuts, which is the potential's less what the bare slabs gain in DFT. Band edges are those of the unstrained bulk crystals in HSE06, plus any spin–orbit shift from r²SCAN in VASP, lined up by the atoms' potentials in each slab's middle, and followed to the interface along any field there.", "check_against_measurements": {"summary": "The valence offsets were compared with published measurements on 103 pairs, whatever face was measured, and the conduction offsets on 40, many of them derived from measured gaps. They were 0.91 and 0.93 eV off (root mean square). Half of the valence offsets were within 0.38 eV, but 19 missed by over 1 eV, and the worst by 3.9 eV. Sorted afterwards, those with a face that is said to be made neutral by a partly filled plane, or with a warning of a field, did no better than predicting no change, and those with a gap of over 6 eV were about 1.2 eV off. The work and the dipole are unchecked. About a fifth of the library was added after this comparison: most of its magnets, ordered alloys and semimetals, every crystal of over 24 atoms, and those with Pr, Nd or a noble gas.", "properties": {"valence offset": {"bar": "missed, with a mean error in a change of 0.92 eV, against a bar of 0.35 and 1.76 for predicting no change", "least_change_taken_as_resolved": "0.95 eV"}, "conduction offset": {"bar": "missed, with a mean error in a change of 0.70 eV, against a bar of 0.35 and 1.42 for predicting no change", "least_change_taken_as_resolved": "0.95 eV"}}}, "known_limit": "Our DFT code often warns that a k-mesh, which is shifted off Γ, lacks the crystal's symmetry. For 107 bulk crystals with that warning, the HSE06 gaps were within 0.1 eV of VASP's. Its effect on the slabs is untested.", "warnings": ["Nothing tests how far the two crystals would react in time, or whether this interface could be grown. Other faces, endings or oxygen contents can give very different values."], "caution": "Some of these results are doubtful; see the notes after them.", "substrate": {"formula": "MgS", "space_group": "Fm-3m", "lattice_lengths_A": [5.18, 5.18, 5.18], "face": "(100)", "cells_in_the_ending": 1, "outer_planes_before_relaxing": "MgS, MgS at 2.6 Å", "on_the_relaxed_bare_face": "each element's outermost atom lies at a depth of 0.0 Å for S and 0.2 Å for Mg", "hse06_gap_eV": 3.83, "r2scan_rvv10_gap_without_spin_orbit_coupling_eV": 3.46, "spin_orbit_coupling_included": false, "bare_ionisation_energy_eV": 5.99, "bare_electron_affinity_eV": 2.16}, "film": {"formula": "GaO2H", "space_group": "Pnma", "lattice_lengths_A": [9.763, 2.968, 4.479], "face": "(100)", "cells_in_the_ending": 1, "outer_planes_before_relaxing": "O, H at 0.3 Å, Ga at 0.8 Å, O at 1.3 Å", "on_the_relaxed_bare_face": "each element's outermost atom lies at a depth of 0.0 Å for O, 0.1 Å for H and 1.0 Å for Ga", "note": "The lattice lengths are the unstrained crystal's, and the bare levels the strained film's.", "hse06_gap_eV": 5.52, "r2scan_rvv10_gap_without_spin_orbit_coupling_eV": 4.35, "spin_orbit_coupling_included": true, "bare_ionisation_energy_eV": 8.68, "bare_electron_affinity_eV": 3.16}, "fit": "5 cells of GaO₂H(100) on 5 of MgS(100), with [01-1] along [001], in 67.1 Å² and 230 atoms; the film is strained by +4.7% and −3.6% in the plane and −0.2% along its normal", "values": {"valence_offset_eV": -2.31, "conduction_offset_eV": -0.62, "work_of_separation_J_per_m2": 0.47, "shortest_distance_across_A": 1.94, "interface_dipole_eV": 0.38, "alignment": "staggered (type II), with the lower conduction edge in GaO₂H and the higher valence edge in MgS"}, "standard_errors": {}, "definitions": {"valence_offset_eV": "The film's valence edge less the substrate's.", "conduction_offset_eV": "The film's conduction edge less the substrate's.", "work_of_separation_J_per_m2": "The energy to part the interface into two relaxed slabs, with the film still strained.", "shortest_distance_across_A": "The shortest distance between an atom of the substrate and one of the film.", "interface_dipole_eV": "How far joining raises the film's levels against the substrate's, from where a common vacuum level puts them."}, "search": ["the learned potential PET-MAD, with D3's dispersion, relaxed 32 placings, and has a work of separation of 0.47 J/m² for this one", "MgS ends, before relaxing and in one cell of its face, in MgS, MgS at 2.6 Å", "GaO₂H ends, before relaxing and in one cell of its face, in O, H at 0.3 Å, Ga at 0.8 Å, O at 1.3 Å"], "other_endings": [], "bonding": "shortest distance across 1.94 Å (H–S, the film's atom first); contacts within 1.17 times their covalent radii and 0.7 Å of both atoms' shortest: O–Mg 4.5 per nm² at 2.10–2.24 Å", "structure": {"cell_A": [[3.663, 3.663, 0.0], [-10.989, 7.326, 0.0], [0.0, 0.0, 50.4]], "symbols": "Mg S Mg S Mg S Mg S Mg S Mg S Mg S Mg S Mg S Mg S Mg S Mg S Mg S Mg S Mg S Mg S Mg S Mg S Mg S Mg S Mg S Mg S Mg S Mg S Mg S Mg S Mg S Mg S Mg S Mg S Mg S Mg S Mg S Mg S Mg S O H Ga O O Ga H O O H Ga O O Ga H O O H Ga O O Ga H O O H Ga O O Ga H O O H Ga O O Ga H O O H Ga O O Ga H O O H Ga O O Ga H O O H Ga O O Ga H O O H Ga O O Ga H O O H Ga O O Ga H O O H Ga O O Ga H O O H Ga O O Ga H O O H Ga O O Ga H O O H Ga O O Ga H O O H Ga O O Ga H O O H Ga O O Ga H O O H Ga O O Ga H O O H Ga O O Ga H O O H Ga O O Ga H O O H Ga O O Ga H O", "substrate_atoms": 70, "positions_from_the_learned_potential_A": [[-7.33, 7.32, 7.09], [-5.5, 9.15, 6.9], [-5.49, 9.16, 9.51], [-7.33, 10.99, 9.59], [-7.33, 7.33, 12.16], [-5.49, 9.16, 12.16], [-5.49, 9.16, 14.75], [-3.66, 7.33, 14.75], [-7.33, 7.33, 17.34], [-5.49, 9.16, 17.34], [-5.52, 9.17, 20.07], [-7.34, 7.33, 20.02], [-7.34, 7.31, 22.7], [-5.54, 9.16, 22.73], [-3.67, 3.66, 7.09], [-1.83, 5.49, 6.9], [-1.83, 5.49, 9.51], [-3.66, 7.32, 9.59], [-3.66, 3.66, 12.16], [-1.83, 5.49, 12.16], [-1.83, 5.49, 14.75], [-0.0, 3.66, 14.75], [-3.66, 3.66, 17.34], [-1.83, 5.49, 17.34], [-1.87, 5.49, 19.87], [-3.69, 3.65, 19.81], [-3.71, 3.61, 22.24], [-1.87, 5.41, 22.35], [-3.67, 7.32, 7.09], [-5.5, 5.49, 6.9], [-5.49, 5.49, 9.51], [-7.33, 7.32, 9.59], [-3.66, 7.33, 12.16], [-5.49, 5.49, 12.16], [-5.49, 5.49, 14.75], [-3.66, 3.66, 14.75], [-3.66, 7.33, 17.34], [-5.49, 5.49, 17.34], [-5.56, 5.48, 19.99], [-3.73, 7.31, 19.94], [-3.82, 7.25, 22.6], [-5.57, 5.31, 22.57], [3.66, 3.66, 7.09], [-9.16, 9.15, 6.9], [-9.16, 9.16, 9.51], [-0.0, 3.66, 9.59], [0.0, 0.0, 12.16], [-9.16, 9.16, 12.16], [1.83, 1.83, 14.75], [-7.33, 7.33, 14.75], [0.0, 0.0, 17.34], [-9.16, 9.16, 17.34], [-9.09, 9.18, 20.03], [-10.93, 7.35, 19.99], [0.09, 0.2, 22.8], [1.93, 2.02, 22.74], [-0.0, 3.66, 7.09], [-1.83, 1.83, 6.9], [-1.83, 1.83, 9.51], [-3.66, 3.66, 9.59], [0.0, 3.66, 12.16], [-1.83, 1.83, 12.16], [-1.83, 1.83, 14.75], [-7.33, 10.99, 14.75], [0.0, 3.66, 17.34], [-1.83, 1.83, 17.34], [-1.76, 1.84, 19.92], [0.06, 3.67, 19.84], [0.09, 3.75, 22.3], [-1.79, 1.96, 22.4], [-8.69, 8.9, 43.5], [2.48, 2.52, 43.34], [-2.24, 1.87, 42.51], [2.67, 3.98, 42.12], [0.84, 2.21, 40.95], [2.55, 2.94, 40.51], [-2.23, 1.69, 39.97], [1.29, 4.41, 39.65], [-8.62, 9.66, 38.57], [-8.76, 8.72, 38.22], [1.1, 3.81, 37.72], [-0.86, 0.87, 37.22], [0.97, 2.71, 36.13], [-8.79, 8.57, 35.63], [1.12, 3.96, 35.12], [1.27, 4.89, 34.78], [-8.62, 9.19, 33.7], [2.52, 2.8, 33.36], [-2.22, 1.85, 32.84], [2.68, 4.05, 32.35], [0.84, 2.21, 31.25], [2.54, 2.94, 30.76], [-2.24, 1.7, 30.25], [1.27, 4.43, 29.91], [-8.64, 9.62, 28.81], [-8.81, 8.7, 28.47], [1.08, 3.75, 27.99], [-0.88, 0.79, 27.52], [0.91, 2.66, 26.32], [-8.86, 8.52, 25.83], [1.05, 4.08, 25.43], [1.22, 5.02, 25.16], [-0.63, 2.31, 43.5], [-0.45, 3.26, 43.34], [-1.5, 6.27, 42.51], [-0.26, 4.71, 42.12], [-2.09, 2.94, 40.95], [-0.38, 3.68, 40.51], [-1.49, 6.08, 39.97], [-1.64, 5.14, 39.65], [-0.56, 3.06, 38.57], [-0.71, 2.13, 38.22], [-1.83, 4.54, 37.72], [-0.13, 5.27, 37.22], [-1.96, 3.44, 36.13], [-0.73, 1.98, 35.63], [-1.81, 4.69, 35.12], [-1.66, 5.62, 34.78], [-0.56, 2.59, 33.7], [-0.41, 3.53, 33.36], [-1.49, 6.24, 32.84], [-0.25, 4.78, 32.35], [-2.09, 2.95, 31.25], [-0.39, 3.68, 30.76], [-1.51, 6.09, 30.25], [-1.66, 5.16, 29.91], [-0.56, 3.03, 28.84], [-0.73, 2.09, 28.56], [-1.84, 4.56, 27.97], [-0.12, 5.25, 27.6], [-1.94, 3.45, 26.41], [-0.81, 1.9, 26.0], [-1.63, 5.48, 24.31], [-1.52, 6.05, 25.1], [-3.56, 3.04, 43.5], [-3.38, 3.99, 43.34], [-4.43, 7.0, 42.51], [-3.19, 5.45, 42.12], [-5.02, 3.68, 40.95], [-3.31, 4.41, 40.51], [-4.42, 6.81, 39.97], [-4.57, 5.88, 39.65], [-3.49, 3.8, 38.57], [-3.64, 2.86, 38.22], [-4.76, 5.27, 37.72], [-3.06, 6.0, 37.22], [-4.89, 4.17, 36.13], [-3.66, 2.71, 35.63], [-4.74, 5.42, 35.12], [-4.59, 6.36, 34.78], [-3.49, 3.33, 33.7], [-3.34, 4.26, 33.36], [-4.42, 6.98, 32.84], [-3.18, 5.51, 32.35], [-5.02, 3.68, 31.25], [-3.32, 4.41, 30.76], [-4.44, 6.83, 30.25], [-4.59, 5.89, 29.91], [-3.49, 3.82, 28.84], [-3.65, 2.88, 28.56], [-4.75, 5.35, 27.99], [-3.04, 6.07, 27.53], [-4.83, 4.29, 26.44], [-3.62, 2.69, 26.09], [-4.5, 5.88, 24.68], [-4.28, 6.83, 24.77], [-2.83, 7.44, 43.5], [-6.31, 4.72, 43.34], [-7.36, 7.73, 42.51], [-6.12, 6.18, 42.12], [-4.29, 8.07, 40.95], [-6.24, 5.14, 40.51], [-7.35, 7.55, 39.97], [-7.5, 6.61, 39.65], [-6.42, 4.53, 38.57], [-2.9, 7.26, 38.22], [-7.69, 6.01, 37.72], [-5.99, 6.74, 37.22], [-4.16, 8.57, 36.13], [-2.93, 7.11, 35.63], [-7.67, 6.15, 35.12], [-7.52, 7.09, 34.78], [-2.76, 7.72, 33.7], [-6.27, 4.99, 33.36], [-7.35, 7.71, 32.84], [-6.11, 6.25, 32.35], [-4.28, 8.07, 31.25], [-6.25, 5.14, 30.76], [-7.37, 7.56, 30.25], [-7.52, 6.62, 29.91], [-6.45, 4.6, 28.81], [-2.91, 7.32, 28.49], [-7.68, 6.05, 27.96], [-5.98, 6.79, 27.42], [-4.15, 8.67, 26.34], [-2.83, 7.18, 26.01], [-7.56, 6.34, 25.16], [-7.38, 7.26, 24.84], [-5.76, 8.17, 43.5], [-5.57, 9.12, 43.34], [0.69, 1.14, 42.51], [-9.05, 6.91, 42.12], [-7.22, 8.8, 40.95], [-5.51, 9.54, 40.51], [0.7, 0.95, 39.97], [-10.43, 7.34, 39.65], [-5.69, 8.92, 38.57], [-5.83, 7.99, 38.22], [-6.96, 10.4, 37.72], [-8.92, 7.47, 37.22], [-7.09, 9.3, 36.13], [-5.86, 7.84, 35.63], [-6.93, 10.55, 35.12], [-10.45, 7.82, 34.78], [-5.69, 8.45, 33.7], [-5.54, 9.39, 33.36], [0.71, 1.11, 32.84], [-9.04, 6.98, 32.35], [-7.21, 8.81, 31.25], [-5.52, 9.54, 30.76], [0.69, 0.97, 30.25], [-10.45, 7.36, 29.91], [-5.71, 8.95, 28.79], [-5.85, 8.02, 28.43], [-6.97, 10.36, 27.97], [-8.95, 7.44, 27.4], [-7.15, 9.31, 26.29], [-5.82, 7.9, 25.87], [-7.03, 10.64, 25.36], [0.44, 0.54, 24.94]], "relaxed_positions_A": [[-7.33, 7.32, 7.09], [-5.5, 9.15, 6.9], [-5.49, 9.16, 9.51], [-7.33, 10.99, 9.59], [-7.33, 7.33, 12.16], [-5.49, 9.16, 12.16], [-5.49, 9.16, 14.75], [-3.66, 7.33, 14.75], [-7.33, 7.33, 17.34], [-5.49, 9.16, 17.34], [-5.51, 9.16, 20.08], [-7.35, 7.34, 20.06], [-7.32, 7.3, 22.73], [-5.52, 9.16, 22.76], [-3.67, 3.66, 7.09], [-1.83, 5.49, 6.9], [-1.83, 5.49, 9.51], [-3.66, 7.32, 9.59], [-3.66, 3.66, 12.16], [-1.83, 5.49, 12.16], [-1.83, 5.49, 14.75], [0.0, 3.66, 14.75], [-3.66, 3.66, 17.34], [-1.83, 5.49, 17.34], [-1.85, 5.5, 19.86], [-3.67, 3.65, 19.82], [-3.66, 3.62, 22.25], [-1.83, 5.43, 22.35], [-3.67, 7.32, 7.09], [-5.5, 5.49, 6.9], [-5.49, 5.49, 9.51], [-7.33, 7.32, 9.59], [-3.66, 7.33, 12.16], [-5.49, 5.49, 12.16], [-5.49, 5.49, 14.75], [-3.66, 3.66, 14.75], [-3.66, 7.33, 17.34], [-5.49, 5.49, 17.34], [-5.55, 5.47, 19.98], [-3.72, 7.31, 19.96], [-3.8, 7.25, 22.61], [-5.54, 5.3, 22.57], [3.66, 3.66, 7.09], [-9.16, 9.15, 6.9], [-9.16, 9.16, 9.51], [-0.0, 3.66, 9.59], [0.0, 0.0, 12.16], [-9.16, 9.16, 12.16], [1.83, 1.83, 14.75], [-7.33, 7.33, 14.75], [0.0, 0.0, 17.34], [-9.16, 9.16, 17.34], [-9.1, 9.16, 19.91], [-10.93, 7.34, 20.05], [0.09, 0.17, 22.86], [1.95, 2.03, 23.07], [-0.0, 3.66, 7.09], [-1.83, 1.83, 6.9], [-1.83, 1.83, 9.51], [-3.66, 3.66, 9.59], [0.0, 3.66, 12.16], [-1.83, 1.83, 12.16], [-1.83, 1.83, 14.75], [-7.33, 10.99, 14.75], [0.0, 3.66, 17.34], [-1.83, 1.83, 17.34], [-1.75, 1.85, 19.93], [0.1, 3.66, 19.89], [0.12, 3.75, 22.39], [-1.76, 1.97, 22.43], [-8.72, 8.92, 43.47], [2.45, 2.54, 43.31], [-2.27, 1.89, 42.48], [2.64, 4.0, 42.1], [0.8, 2.23, 40.93], [2.51, 2.96, 40.49], [-2.26, 1.71, 39.94], [1.25, 4.43, 39.62], [-8.65, 9.68, 38.54], [-8.8, 8.74, 38.2], [1.07, 3.83, 37.69], [-0.9, 0.89, 37.19], [0.93, 2.73, 36.1], [-8.82, 8.59, 35.6], [1.09, 3.97, 35.09], [1.24, 4.91, 34.75], [-8.65, 9.21, 33.67], [2.49, 2.82, 33.33], [-2.25, 1.87, 32.82], [2.64, 4.07, 32.32], [0.81, 2.23, 31.23], [2.51, 2.96, 30.74], [-2.28, 1.72, 30.23], [1.24, 4.44, 29.88], [-8.68, 9.63, 28.79], [-8.85, 8.71, 28.42], [1.02, 3.74, 27.96], [-0.94, 0.79, 27.51], [0.84, 2.65, 26.32], [-8.91, 8.57, 25.69], [0.97, 4.08, 25.43], [1.14, 5.01, 25.14], [-0.67, 2.33, 43.47], [-0.48, 3.28, 43.31], [-1.54, 6.29, 42.48], [-0.29, 4.73, 42.1], [-2.13, 2.96, 40.93], [-0.42, 3.7, 40.49], [-1.53, 6.1, 39.94], [-1.68, 5.16, 39.62], [-0.59, 3.08, 38.54], [-0.74, 2.15, 38.2], [-1.86, 4.56, 37.69], [-0.17, 5.29, 37.19], [-2.0, 3.46, 36.1], [-0.76, 2.0, 35.6], [-1.84, 4.71, 35.09], [-1.69, 5.64, 34.75], [-0.59, 2.61, 33.67], [-0.45, 3.55, 33.33], [-1.52, 6.26, 32.82], [-0.29, 4.8, 32.32], [-2.12, 2.96, 31.23], [-0.42, 3.7, 30.74], [-1.55, 6.11, 30.23], [-1.69, 5.18, 29.88], [-0.61, 3.03, 28.84], [-0.79, 2.09, 28.56], [-1.9, 4.56, 27.94], [-0.18, 5.24, 27.59], [-2.0, 3.41, 26.43], [-0.87, 1.88, 25.98], [-1.69, 5.55, 24.28], [-1.62, 5.97, 25.16], [-3.6, 3.06, 43.47], [-3.41, 4.01, 43.31], [-4.47, 7.02, 42.48], [-3.22, 5.46, 42.1], [-5.06, 3.69, 40.93], [-3.35, 4.43, 40.49], [-4.46, 6.83, 39.94], [-4.61, 5.9, 39.62], [-3.52, 3.82, 38.54], [-3.67, 2.88, 38.2], [-4.79, 5.29, 37.69], [-3.1, 6.02, 37.19], [-4.93, 4.19, 36.1], [-3.7, 2.73, 35.6], [-4.77, 5.44, 35.09], [-4.62, 6.38, 34.75], [-3.52, 3.34, 33.67], [-3.38, 4.28, 33.33], [-4.45, 6.99, 32.82], [-3.22, 5.53, 32.32], [-5.05, 3.7, 31.23], [-3.35, 4.43, 30.74], [-4.48, 6.84, 30.23], [-4.62, 5.91, 29.88], [-3.55, 3.83, 28.83], [-3.7, 2.88, 28.55], [-4.81, 5.36, 27.96], [-3.09, 6.07, 27.53], [-4.89, 4.29, 26.43], [-3.69, 2.67, 26.07], [-4.55, 5.88, 24.68], [-4.32, 6.83, 24.75], [-2.86, 7.46, 43.47], [-6.34, 4.74, 43.31], [-7.4, 7.75, 42.48], [-6.15, 6.2, 42.1], [-4.33, 8.09, 40.93], [-6.28, 5.16, 40.49], [-7.39, 7.57, 39.94], [-7.54, 6.63, 39.62], [-6.46, 4.55, 38.54], [-2.94, 7.28, 38.2], [-7.72, 6.03, 37.69], [-6.03, 6.75, 37.19], [-4.2, 8.59, 36.1], [-2.96, 7.12, 35.6], [-7.7, 6.17, 35.09], [-7.55, 7.11, 34.75], [-2.79, 7.74, 33.67], [-6.31, 5.01, 33.33], [-7.38, 7.73, 32.82], [-6.15, 6.26, 32.32], [-4.32, 8.09, 31.23], [-6.28, 5.16, 30.74], [-7.41, 7.58, 30.23], [-7.55, 6.64, 29.88], [-6.5, 4.61, 28.8], [-2.96, 7.32, 28.49], [-7.74, 6.09, 27.92], [-6.02, 6.81, 27.42], [-4.19, 8.67, 26.35], [-2.89, 7.17, 26.01], [-7.54, 6.32, 25.17], [-7.36, 7.23, 24.82], [-5.79, 8.19, 43.47], [-5.61, 9.14, 43.31], [0.66, 1.16, 42.48], [-9.08, 6.93, 42.1], [-7.26, 8.82, 40.93], [-5.55, 9.56, 40.49], [0.67, 0.97, 39.94], [-10.47, 7.36, 39.62], [-5.72, 8.94, 38.54], [-5.87, 8.01, 38.2], [-6.99, 10.42, 37.69], [-8.96, 7.49, 37.19], [-7.13, 9.32, 36.1], [-5.89, 7.86, 35.6], [-6.97, 10.57, 35.09], [-10.48, 7.84, 34.75], [-5.72, 8.47, 33.67], [-5.57, 9.41, 33.33], [0.68, 1.13, 32.82], [-9.08, 7.0, 32.32], [-7.25, 8.83, 31.23], [-5.55, 9.56, 30.74], [0.65, 0.98, 30.23], [-10.49, 7.37, 29.88], [-5.75, 8.97, 28.77], [-5.88, 8.04, 28.43], [-7.01, 10.38, 27.92], [-9.0, 7.47, 27.33], [-7.19, 9.29, 26.29], [-5.86, 7.91, 25.86], [-7.11, 10.62, 25.39], [0.34, 0.52, 24.95]], "largest_force_eV_per_A": 0.185}, "notes_on_the_results": {"warnings": ["The joined cell has rearranged, moving an atom of H in GaO₂H by 1.4 Å, and another search could end elsewhere."]}, "run_times": ["structure search with the learned potential PET-MAD and D3 (230 atoms): 700 s on 16 vCPUs (Intel Xeon).", "r²SCAN+rVV10 potentials and edges of a bulk crystal in our DFT code, 2 runs (2 to 16 atoms): 3 to 7 s each on 16 vCPUs (AMD EPYC, Intel Xeon).", "HSE06 band edges of a bulk crystal in our DFT code, 2 runs (2 to 16 atoms): 4 to 7 s each on 16 vCPUs (AMD EPYC).", "r²SCAN+rVV10 relaxation of a slab in our DFT code, 3 runs (70 to 230 atoms): 52 to 1,210 s each on 16 vCPUs (AMD EPYC).", "r²SCAN+rVV10 single point of a slab in our DFT code, 3 runs (70 to 230 atoms): 19 to 189 s each on 16 vCPUs (AMD EPYC, Intel Xeon)."]}